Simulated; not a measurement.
{"material": "P4/nmm AgLaOS(001) on Pnma BaCu₂S₂(100)", "family": "junctions of semiconductors and insulators", "design": {"substrate": "BaCu2S2", "film": "AgLaOS", "fit": 1}, "method": "One abrupt interface between two stoichiometric slabs in vacuum, at 0 K, with the film strained to the substrate. Indices are on the axes of each space group's standard setting. Each crystal was relaxed beforehand in r²SCAN+rVV10 in VASP. The learned potential PET-MAD ranked its faces and endings, and with D3 chose the arrangement, and but for magnetic metals and some other magnets set the film's thinning and inner displacements and each slab's far face, which DFT holds as they are. r²SCAN+rVV10 in our DFT code (PAW, 480 eV, dipole correction) relaxed up to 6 Å on each side of the interface, and the same atoms of each slab alone, for up to three pairs of endings. The values are those of the pair with the highest work of separation less the cost of its two cuts, which is the potential's less what the bare slabs gain in DFT. Band edges are those of the unstrained bulk crystals in HSE06, plus any spin–orbit shift from r²SCAN in VASP, lined up by the atoms' potentials in each slab's middle, and followed to the interface along any field there.", "check_against_measurements": {"summary": "The valence offsets were compared with published measurements on 103 pairs, whatever face was measured, and the conduction offsets on 40, many of them derived from measured gaps. They were 0.91 and 0.93 eV off (root mean square). Half of the valence offsets were within 0.38 eV, but 19 missed by over 1 eV, and the worst by 3.9 eV. Sorted afterwards, those with a face that is said to be made neutral by a partly filled plane, or with a warning of a field, did no better than predicting no change, and those with a gap of over 6 eV were about 1.2 eV off. The work and the dipole are unchecked. About a fifth of the library was added after this comparison: most of its magnets, ordered alloys and semimetals, every crystal of over 24 atoms, and those with Pr, Nd or a noble gas.", "properties": {"valence offset": {"bar": "missed, with a mean error in a change of 0.92 eV, against a bar of 0.35 and 1.76 for predicting no change", "least_change_taken_as_resolved": "0.95 eV"}, "conduction offset": {"bar": "missed, with a mean error in a change of 0.70 eV, against a bar of 0.35 and 1.42 for predicting no change", "least_change_taken_as_resolved": "0.95 eV"}}}, "warnings": ["Nothing tests how far the two crystals would react in time, or whether this interface could be grown. Other faces, endings or oxygen contents can give very different values."], "caution": "Some of these results are doubtful; see the notes after them.", "substrate": {"formula": "BaCu2S2", "space_group": "Pnma", "lattice_lengths_A": [9.189, 4.003, 10.32], "face": "(100)", "cells_in_the_ending": 1, "outer_planes_before_relaxing": "Cu₂, S at 0.6 Å, S at 0.9 Å, Cu₂ at 1.4 Å", "on_the_relaxed_bare_face": "each element's outermost atom lies at a depth of 0.0 Å for Cu, 0.7 Å for S and 3.0 Å for Ba", "hse06_gap_eV": 2.03, "r2scan_rvv10_gap_without_spin_orbit_coupling_eV": 1.29, "spin_orbit_coupling_included": true, "bare_ionisation_energy_eV": 5.44, "bare_electron_affinity_eV": 3.41}, "film": {"formula": "AgLaOS", "space_group": "P4/nmm", "lattice_lengths_A": [4.052, 4.052, 9.009], "face": "(001)", "cells_in_the_ending": 1, "outer_planes_before_relaxing": "Ag, S at 1.7 Å (the cut goes through a plane of Ag₂, and leaves it partly filled, with Ag)", "on_the_relaxed_bare_face": "each element's outermost atom lies at a depth of 0.0 Å for Ag, 1.1 Å for S, 2.8 Å for La and 4.0 Å for O", "note": "The lattice lengths are the unstrained crystal's, and the bare levels the strained film's.", "hse06_gap_eV": 2.39, "r2scan_rvv10_gap_without_spin_orbit_coupling_eV": 1.77, "spin_orbit_coupling_included": true, "bare_ionisation_energy_eV": 4.87, "bare_electron_affinity_eV": 2.47}, "fit": "5 cells of AgLaOS(001) on 2 of BaCu₂S₂(100), with [100] along [010], in 82.6 Å² and 180 atoms; the film is strained by +1.9% and −1.2% in the plane and −0.2% along its normal", "values": {"valence_offset_eV": -0.46, "conduction_offset_eV": -0.1, "work_of_separation_J_per_m2": 1.56, "shortest_distance_across_A": 2.17, "interface_dipole_eV": -1.03, "alignment": "between types I and II, as the two conduction edges are nearly level"}, "standard_errors": {}, "definitions": {"valence_offset_eV": "The film's valence edge less the substrate's.", "conduction_offset_eV": "The film's conduction edge less the substrate's.", "work_of_separation_J_per_m2": "The energy to part the interface into two relaxed slabs, with the film still strained.", "shortest_distance_across_A": "The shortest distance between an atom of the substrate and one of the film.", "interface_dipole_eV": "How far joining raises the film's levels against the substrate's, from where a common vacuum level puts them."}, "search": ["the learned potential PET-MAD, with D3's dispersion, relaxed 30 placings of 3 pairs of endings, and has a work of separation of 1.60 J/m² for this one", "BaCu₂S₂ ends, before relaxing and in one cell of its face, in Cu₂, S at 0.6 Å, S at 0.9 Å, Cu₂ at 1.4 Å", "AgLaOS ends, before relaxing and in one cell of its face, in Ag, S at 1.7 Å (the cut goes through a plane of Ag₂, and leaves it partly filled, with Ag)"], "other_endings": ["in the same DFT with BaCu₂S₂ ending in Ba, S at 0.8 Å, Cu₂ at 1.6 Å, S at 2.0 Å (the cut goes through a plane of Ba₂, and leaves it partly filled, with Ba), which ranks 0.15 J/m² behind: valence offset −0.56 eV, conduction offset −0.20 eV, dipole +0.88 eV and work of separation 1.41 J/m², with a bare ionisation energy of 3.42 eV for BaCu₂S₂ and Ag–S nearest across (its joined cell's furthest atom, of Ag, moved 3.82 Å; less sure, for a rearranged joined cell and the start of a reaction or of mixing)", "in the same DFT with BaCu₂S₂ ending in S, Ba₂ at 0.9 Å, S at 1.7 Å, Cu₂ at 2.5 Å, which ranks 0.44 J/m² behind: valence offset −0.80 eV, conduction offset −0.43 eV, dipole +0.29 eV and work of separation 1.12 J/m², with a bare ionisation energy of 3.78 eV for BaCu₂S₂ and Ag–S nearest across (its joined cell's furthest atom, of Ag, moved 1.63 Å; less sure, for a rearranged joined cell)"], "bonding": "shortest distance across 2.17 Å (S–Cu, the film's atom first); contacts within 1.17 times their covalent radii and 0.7 Å of both atoms' shortest: S–Cu 6.1 per nm² at 2.17–2.45 Å, Ag–S 8.5 per nm² at 2.48–2.75 Å, Ag–Cu 18.2 per nm² at 2.61–3.07 Å", "structure": {"cell_A": [[4.003, 0.0, 0.0], [0.0, 20.641, 0.0], [0.0, 0.0, 53.76]], "symbols": "S Ba Ba S Cu Cu S S Cu Cu S Ba Ba S Cu Cu S S Cu Cu S Ba Ba S Cu Cu S S Cu Cu S Ba Ba S Cu Cu S S Cu Cu S Ba Ba S Cu Cu S S Cu Cu S Ba Ba S Cu Cu S S Cu Cu S Ba Ba S Cu Cu S S Cu Cu S Ba Ba S Cu Cu S S Cu Cu S Ba Ba S Cu Cu S S Cu Cu S Ba Ba S Cu Cu S S Cu Cu Ag S La O O La S Ag Ag S La O O La S Ag Ag S La O O La S Ag Ag S La O O La S Ag Ag S La O O La S Ag Ag S La O O La S Ag Ag S La O O La S Ag Ag S La O O La S Ag Ag S La O O La S Ag Ag S La O O La S Ag", "substrate_atoms": 100, "positions_from_the_learned_potential_A": [[3.0, 4.75, 6.74], [1.0, 6.8, 7.43], [3.0, 1.93, 7.76], [1.0, 9.92, 8.29], [2.99, 4.75, 9.05], [3.0, 9.12, 9.2], [1.0, 3.42, 9.73], [3.0, 6.9, 10.01], [1.0, 1.11, 10.34], [0.99, 5.64, 10.61], [3.0, 0.4, 11.28], [1.0, 8.5, 12.02], [3.0, 3.33, 12.21], [1.0, 5.58, 12.98], [3.0, 0.45, 13.67], [3.0, 6.32, 13.91], [1.0, 1.73, 14.24], [3.0, 8.59, 14.6], [1.0, 4.0, 14.93], [1.0, 9.87, 15.17], [3.0, 4.74, 15.87], [1.0, 6.99, 16.63], [3.0, 1.83, 16.81], [1.0, 9.9, 17.57], [3.0, 4.71, 18.26], [3.0, 9.16, 18.5], [1.0, 3.43, 18.84], [3.0, 6.89, 19.19], [1.0, 1.16, 19.53], [1.0, 5.61, 19.77], [3.0, 0.42, 20.46], [1.0, 8.49, 21.22], [3.0, 3.33, 21.4], [1.0, 5.58, 22.16], [3.0, 0.45, 22.86], [3.0, 6.32, 23.1], [1.0, 1.73, 23.43], [3.0, 8.59, 23.79], [0.97, 3.92, 24.14], [1.0, 9.83, 24.31], [2.97, 4.72, 24.94], [0.98, 6.91, 25.76], [3.0, 1.83, 26.09], [1.01, 9.99, 26.8], [2.92, 4.73, 27.38], [3.03, 9.2, 27.42], [0.88, 3.61, 27.81], [2.97, 7.01, 28.08], [0.18, 2.78, 29.85], [0.16, 6.86, 29.87], [3.0, 15.07, 6.74], [1.0, 17.12, 7.43], [3.0, 12.25, 7.76], [1.0, 20.24, 8.29], [2.99, 15.07, 9.05], [3.0, 19.44, 9.2], [1.0, 13.74, 9.73], [3.0, 17.22, 10.01], [1.0, 11.43, 10.34], [0.99, 15.96, 10.61], [3.0, 10.72, 11.28], [1.0, 18.82, 12.02], [3.0, 13.66, 12.21], [1.0, 15.9, 12.98], [3.0, 10.77, 13.67], [3.0, 16.64, 13.91], [1.0, 12.05, 14.24], [3.0, 18.91, 14.6], [1.0, 14.32, 14.93], [1.0, 20.19, 15.17], [3.0, 15.06, 15.87], [1.0, 17.31, 16.63], [3.0, 12.15, 16.81], [1.0, 20.22, 17.57], [3.0, 15.03, 18.26], [3.0, 19.48, 18.5], [1.0, 13.75, 18.84], [3.0, 17.21, 19.19], [1.0, 11.48, 19.53], [1.0, 15.93, 19.77], [3.0, 10.74, 20.46], [1.0, 18.82, 21.22], [3.0, 13.66, 21.4], [1.0, 15.9, 22.16], [3.0, 10.77, 22.86], [3.0, 16.64, 23.1], [1.0, 12.05, 23.43], [3.0, 18.91, 23.79], [1.01, 14.29, 24.11], [1.01, 20.16, 24.33], [3.02, 15.04, 25.0], [1.07, 17.22, 25.82], [3.0, 12.15, 25.9], [1.07, 20.2, 26.95], [2.87, 14.93, 27.47], [3.08, 19.31, 27.65], [0.91, 13.58, 27.84], [3.25, 17.03, 28.24], [1.19, 11.28, 28.75], [0.65, 15.34, 29.38], [3.83, 10.96, 47.02], [3.82, 8.9, 45.89], [1.83, 10.97, 44.21], [3.83, 10.97, 43.02], [1.83, 8.91, 43.02], [3.83, 8.91, 41.78], [1.83, 10.97, 40.24], [3.83, 10.97, 38.5], [1.83, 8.91, 38.52], [3.83, 8.91, 36.78], [1.83, 10.97, 35.24], [3.84, 10.96, 33.98], [1.83, 8.92, 34.01], [3.82, 8.93, 32.82], [1.85, 11.07, 30.92], [2.05, 8.86, 29.83], [3.83, 6.84, 47.02], [3.82, 4.77, 45.89], [1.83, 6.84, 44.21], [3.83, 6.84, 43.02], [1.83, 4.78, 43.02], [3.83, 4.78, 41.78], [1.83, 6.84, 40.24], [3.83, 6.84, 38.5], [1.83, 4.78, 38.52], [3.83, 4.78, 36.78], [1.83, 6.84, 35.24], [3.81, 6.85, 34.04], [1.83, 4.77, 34.03], [3.82, 4.76, 32.84], [1.69, 6.8, 31.43], [2.06, 4.83, 29.9], [3.83, 2.71, 47.02], [3.82, 0.64, 45.89], [1.83, 2.71, 44.21], [3.83, 2.71, 43.02], [1.83, 0.65, 43.02], [3.83, 0.65, 41.78], [1.83, 2.72, 40.24], [3.83, 2.71, 38.5], [1.83, 0.65, 38.52], [3.83, 0.65, 36.78], [1.83, 2.72, 35.24], [3.86, 2.73, 33.99], [1.85, 0.67, 34.07], [3.85, 0.59, 32.81], [2.26, 2.47, 30.96], [1.52, 0.28, 29.41], [3.83, 19.22, 47.02], [3.82, 17.16, 45.89], [1.83, 19.23, 44.21], [3.83, 19.23, 43.02], [1.83, 17.16, 43.02], [3.83, 17.16, 41.78], [1.83, 19.23, 40.24], [3.83, 19.23, 38.5], [1.83, 17.16, 38.52], [3.83, 17.16, 36.78], [1.83, 19.23, 35.24], [3.83, 19.21, 34.06], [1.82, 17.15, 34.02], [3.82, 17.16, 32.76], [1.79, 19.37, 31.4], [1.22, 17.91, 29.57], [3.83, 15.09, 47.02], [3.82, 13.03, 45.89], [1.83, 15.1, 44.21], [3.83, 15.1, 43.02], [1.83, 13.03, 43.02], [3.83, 13.04, 41.78], [1.83, 15.1, 40.24], [3.83, 15.1, 38.5], [1.83, 13.04, 38.52], [3.83, 13.04, 36.78], [1.83, 15.1, 35.24], [3.83, 15.09, 34.03], [1.84, 13.01, 34.04], [3.85, 13.08, 32.8], [1.84, 15.03, 31.27], [2.97, 13.19, 29.7]], "relaxed_positions_A": [[3.0, 4.75, 6.74], [1.0, 6.8, 7.43], [3.0, 1.93, 7.76], [1.0, 9.92, 8.29], [2.99, 4.75, 9.05], [3.0, 9.12, 9.2], [1.0, 3.42, 9.73], [3.0, 6.9, 10.01], [1.0, 1.11, 10.34], [0.99, 5.64, 10.61], [3.0, 0.4, 11.28], [1.0, 8.5, 12.02], [3.0, 3.33, 12.21], [1.0, 5.58, 12.98], [3.0, 0.45, 13.67], [3.0, 6.32, 13.91], [1.0, 1.73, 14.24], [3.0, 8.59, 14.6], [1.0, 4.0, 14.93], [1.0, 9.87, 15.17], [3.0, 4.74, 15.87], [1.0, 6.99, 16.63], [3.0, 1.83, 16.81], [1.0, 9.9, 17.57], [3.0, 4.71, 18.26], [3.0, 9.16, 18.5], [1.0, 3.43, 18.84], [3.0, 6.89, 19.19], [1.0, 1.16, 19.53], [1.0, 5.61, 19.77], [3.0, 0.42, 20.46], [1.0, 8.49, 21.22], [3.0, 3.33, 21.4], [1.0, 5.58, 22.16], [3.0, 0.45, 22.86], [3.0, 6.32, 23.1], [1.0, 1.73, 23.43], [3.0, 8.59, 23.79], [0.97, 3.94, 24.13], [1.0, 9.84, 24.3], [2.97, 4.72, 24.95], [0.99, 6.93, 25.76], [3.0, 1.82, 26.1], [1.01, 9.99, 26.81], [2.93, 4.77, 27.36], [3.03, 9.24, 27.5], [0.89, 3.63, 27.79], [2.98, 7.03, 28.08], [0.17, 2.77, 29.76], [0.19, 6.81, 29.85], [3.0, 15.07, 6.74], [1.0, 17.12, 7.43], [3.0, 12.25, 7.76], [1.0, 20.24, 8.29], [2.99, 15.07, 9.05], [3.0, 19.44, 9.2], [1.0, 13.74, 9.73], [3.0, 17.22, 10.01], [1.0, 11.43, 10.34], [0.99, 15.96, 10.61], [3.0, 10.72, 11.28], [1.0, 18.82, 12.02], [3.0, 13.66, 12.21], [1.0, 15.9, 12.98], [3.0, 10.77, 13.67], [3.0, 16.64, 13.91], [1.0, 12.05, 14.24], [3.0, 18.91, 14.6], [1.0, 14.32, 14.93], [1.0, 20.19, 15.17], [3.0, 15.06, 15.87], [1.0, 17.31, 16.63], [3.0, 12.15, 16.81], [1.0, 20.22, 17.57], [3.0, 15.03, 18.26], [3.0, 19.48, 18.5], [1.0, 13.75, 18.84], [3.0, 17.21, 19.19], [1.0, 11.48, 19.53], [1.0, 15.93, 19.77], [3.0, 10.74, 20.46], [1.0, 18.82, 21.22], [3.0, 13.66, 21.4], [1.0, 15.9, 22.16], [3.0, 10.77, 22.86], [3.0, 16.64, 23.1], [1.0, 12.05, 23.43], [3.0, 18.91, 23.79], [1.0, 14.32, 24.09], [1.0, 20.16, 24.31], [3.0, 15.04, 25.01], [1.05, 17.24, 25.84], [2.99, 12.16, 25.9], [1.06, 20.2, 26.97], [2.84, 14.93, 27.51], [3.07, 19.32, 27.7], [0.89, 13.59, 27.85], [3.21, 17.05, 28.28], [1.2, 11.22, 28.8], [0.69, 15.31, 29.39], [3.84, 10.94, 47.08], [3.83, 8.87, 45.95], [1.84, 10.95, 44.27], [3.84, 10.95, 43.08], [1.84, 8.88, 43.08], [3.84, 8.88, 41.84], [1.84, 10.95, 40.3], [3.84, 10.95, 38.56], [1.84, 8.88, 38.58], [3.84, 8.88, 36.84], [1.84, 10.95, 35.3], [3.84, 10.93, 34.03], [1.84, 8.9, 34.05], [3.84, 8.91, 32.86], [1.84, 11.07, 30.95], [2.02, 8.84, 29.87], [3.84, 6.81, 47.08], [3.83, 4.75, 45.95], [1.84, 6.82, 44.27], [3.84, 6.82, 43.08], [1.84, 4.75, 43.08], [3.84, 4.76, 41.84], [1.84, 6.82, 40.3], [3.84, 6.82, 38.56], [1.84, 4.75, 38.58], [3.84, 4.76, 36.84], [1.84, 6.82, 35.3], [3.82, 6.83, 34.09], [1.84, 4.75, 34.08], [3.83, 4.75, 32.89], [1.69, 6.75, 31.42], [2.1, 4.78, 29.87], [3.84, 2.68, 47.08], [3.83, 0.62, 45.95], [1.84, 2.69, 44.27], [3.84, 2.69, 43.08], [1.84, 0.63, 43.08], [3.84, 0.63, 41.84], [1.84, 2.69, 40.3], [3.84, 2.69, 38.56], [1.84, 0.63, 38.58], [3.84, 0.63, 36.84], [1.84, 2.69, 35.3], [3.86, 2.71, 34.03], [1.85, 0.65, 34.11], [3.86, 0.56, 32.85], [2.29, 2.43, 30.94], [1.66, 0.29, 29.46], [3.84, 19.2, 47.08], [3.83, 17.13, 45.95], [1.84, 19.2, 44.27], [3.84, 19.2, 43.08], [1.84, 17.14, 43.08], [3.84, 17.14, 41.84], [1.84, 19.2, 40.3], [3.84, 19.2, 38.56], [1.84, 17.14, 38.58], [3.84, 17.14, 36.84], [1.84, 19.2, 35.3], [3.84, 19.2, 34.11], [1.83, 17.13, 34.09], [3.83, 17.14, 32.81], [1.84, 19.32, 31.44], [1.09, 17.98, 29.58], [3.84, 15.07, 47.08], [3.83, 13.0, 45.95], [1.84, 15.08, 44.27], [3.84, 15.07, 43.08], [1.84, 13.01, 43.08], [3.84, 13.01, 41.84], [1.84, 15.08, 40.3], [3.84, 15.08, 38.56], [1.84, 13.01, 38.58], [3.84, 13.01, 36.84], [1.84, 15.08, 35.3], [3.84, 15.07, 34.09], [1.85, 12.98, 34.09], [3.87, 13.06, 32.84], [1.81, 15.04, 31.32], [2.89, 13.22, 29.7]], "largest_force_eV_per_A": 0.044}, "notes_on_the_results": {"warnings": ["AgLaOS's bare levels, and so the dipole, are those of its partly filled plane, and may be far from a real surface's. So may the line-up, where the crystals hardly bond.", "The joined cell has rearranged, moving an atom of Cu in BaCu₂S₂ by 2.1 Å, and another search could end elsewhere.", "The crystals have begun to react or mix, and the values include that. These atoms have lost at least half of their shortest bonds to their own crystal, and are bonded to the other: 2 Cu of BaCu₂S₂ (from S to S).", "Alone, the slab of BaCu₂S₂ has rearranged, moving an atom of Cu by 2.8 Å. Its bare levels are that slab's, and the work is measured against it."]}, "run_times": ["structure search with the learned potential PET-MAD and D3 (180 atoms): 373 s on 16 vCPUs (AMD EPYC).", "r²SCAN+rVV10 potentials and edges of a bulk crystal in our DFT code, 2 runs (8 to 20 atoms): 8 to 13 s each on 16 vCPUs (AMD EPYC, Intel Xeon).", "HSE06 band edges of a bulk crystal in our DFT code (20 atoms): 9 s on 60 vCPUs (AMD EPYC).", "HSE06 band edges of a bulk crystal in our DFT code (8 atoms): 17 s on 16 vCPUs (Intel Xeon).", "r²SCAN+rVV10 relaxation of a slab in our DFT code, 7 runs (80 to 180 atoms): 183 to 1,923 s each on 16 vCPUs (Intel Xeon).", "r²SCAN+rVV10 single point of a slab in our DFT code, 7 runs (80 to 180 atoms): 80 to 769 s each on 16 vCPUs (Intel Xeon)."]}